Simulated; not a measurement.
{"series": "Thermal ALD from Mo(N(CH3)2)4 and Al(CH3)3", "what_changes": "the film or its face", "about": "These values are gathered from the members' own records, and the series may have further members that aren't given here. A pair of members is compared in the methods that have both. The methods disagree on it if two put it in opposite orders, each by more than any stated margin, and it's otherwise too close to tell if one is within that margin. Signs are counted likewise. A percentage is null where the mean size is within the margin. Agreement between methods doesn't show that they're right.", "quantities": [{"quantity": "the lowest temperature at which one dose of the precursor by itself leaves a C atom a nm² in broken ligands, in K", "methods_and_checks": ["Our own mean-field simulations of thermal ALD on one face of the film, every 25 °C from 50 to 650 °C, with rate constants from plane-wave DFT: rev-vdW-DF2's structures and vibrations, and each functional's single points. Doses are 10 Pa of the precursor for 2 s and 100 Pa of each co-reactant for 10 s. optB88-vdW is close kin to rev-vdW-DF2, and RPBE has no dispersion, which can give a molecule a false barrier to landing. The model has only the film's own surface and buries free carbon only where a quantity says so, so it can miss the decomposition that ends a real window. It assumes that by-products never return, so that an uphill cycle can run, that a dose of Si or B limits itself, and that just one layer of a compound film can react in a cycle, and mixes freely. It also assumes that H and a co-reactant's own species don't crowd the precursor's, though in DFT's layers they do. Many windows rest on that, so a note gives rev-vdW-DF2's value with shared crowding where it differs. Each cycle has its own list of steps, whose choice can change a carbon-bearing precursor's growth hundreds of times, and decide whether there is any. A full layer can jam, since a step's products need their whole size in it, which can give a false lack of growth. Growth can be very sensitive to those sizes: making one residue 7% smaller cut one cycle's a hundredfold, and giving fragments that differ only in H their own sizes, in place of one, moved some onsets by over 200 K, in several functionals alike. Growth counts as the film's where it's near its composition, the precursor doesn't go on depositing with its residues, and no one foreign solid stays favoured, with over one atom a nm² of its foreign elements on the face, through all the doses (in unlimited growth, the precursor's) of the last cycle, or of most of the last ones where they swing. One usually is after some dose, so a real film may be impure. Growth doesn't count as self-limited where a longer dose of the precursor, or of a co-reactant with Al or Zn, was found to raise the deposit steeply, to several layers. All four functionals put every checked deposition from a halide, a carbonyl or RuO4 too far uphill, by about half of its enthalpy's mean size, so a lack of growth, or etching, may be false even where they agree. This model missed our pass mark against published processes (70% of each outcome right, and temperatures within 50 K, better than guessing their median and 75% in order). So did an earlier version, whose cases guided its changes. It ran at its own doses, on flat faces, and is fitted to no case, but wasn't built blind to any. Growth counted, self-limited or not, at any temperature that the paper tried, unless one foreign solid stayed favoured. The figures are rev-vdW-DF2's. Its new cases are too few for a pass. Of 6 processes that grew the metal, it grew it in 3, but all of those are just old cases with one more dose. In 6 that grew an oxide or a nitride, it grew no metal, but nothing else either. For 7 precursors, its temperatures of decomposition were a mean 219 K from the published ones (42% of the absolute temperature; +162 K with its sign), or 120 K (23%; +40 K) if their carbon can become graphite, against 85 K for guessing their median. Many of the published ones are only upper bounds, and one is disputed. On the old cases, which are no test of the changes, it grew the metal in 19 of the 24 that did (RPBE in 4, and rev-vdW-DF2 in 2 if every adsorbate crowds every other), and wrongly in 3 of the 11 that didn't. It was off by 78 K (16%; +58 K) in 18 lowest reported temperatures of growth, against 47 K for guessing, and by 267 K (50%; +255 K) in 8 of decomposition, or 126 K (24%; +37 K) with graphite, against 86 K. Temperatures outside 50 to 650 °C count as those ends, and without graphite 9 of the 15 precursors didn't decompose below 650 °C. Most of the processes that grew the metal burn the ligands of Ru, Rh or Ir, and none confirms the model's growth from a chloride, or of a silicide or an aluminide. The model also missed our pass mark on published processes for Co, Cu, Ni, Pt, W and four nitrides, with no silicide or aluminide among them. They were listed beforehand, but the model was then changed after runs on closely related cycles, and a few weren't calculated. In rev-vdW-DF2 it grew the metal in 13 of 15 that did (7 if every adsorbate crowds every other, and 4 in RPBE), though two of those were only a Cu precursor's own decomposition. The count stayed at 13 until more of nitrogen's steps were added, which made it 14, but that came after these results had been seen, so the gain is no test. It grew the metal in just 2 of 12 more that had been set aside as poorer tests. It grew a conducting nitride in 2 of 10 that did, and only from 450 °C. Of 28 that gave an oxide, another nitride or nothing, it wrongly grew the conductor in 11 (4 with that crowding), and nothing in 14. With O₂ or O₃ as the only co-reactant, all 12 processes of Co, Cu, Ni and W really gave oxides, but it gave the metal in 7. It was off by a mean 122 K (23% of the absolute temperature; +89 K with its sign) in 11 lowest reported temperatures of growth, most of all on the nitrides, against 79 K for guessing their median. In 11 temperatures of decomposition, many only bounds and none on Cu or Ni, it was off by 264 K (51%; +264 K), or 135 K (26%; +84 K) with graphite, against 66 K. Those figures count as 650 °C the 2 that didn't grow below that, and the 7 that didn't decompose (1 with graphite)."], "members": [{"member": "Mo(110)", "note": "Perhaps lower in rev-vdW-DF2, r²SCAN+rVV10, optB88-vdW and RPBE. The precursor's carbon has no sink in the model's main runs, so any that stays shuts the face, and limits the growth by assumption. A lack of deposition by the precursor alone, or a window's upper end, is therefore no sign that it's stable. In the other limit, if its carbon can also become graphite with no barrier, which may be too easy, the precursor alone first goes on depositing at 525 °C in rev-vdW-DF2. Only bare C atoms and chains become graphite, so any other fragments can jam the face, and delay that by over 100 K. Near or below the simulated amounts of C*, DFT's layers rebuild the face or react, so their saturation is unsure, and a real face may go on reacting.", "rev-vdW-DF2": 323.0, "r²SCAN+rVV10": 323.0, "optB88-vdW": 323.0, "RPBE": 323.0}, {"member": "Mo(111)", "note": "Perhaps lower in rev-vdW-DF2, r²SCAN+rVV10, optB88-vdW and RPBE. The precursor's carbon has no sink in the model's main runs, so any that stays shuts the face, and limits the growth by assumption. A lack of deposition by the precursor alone, or a window's upper end, is therefore no sign that it's stable. In the other limit, if its carbon can also become graphite with no barrier, which may be too easy, the precursor alone first goes on depositing at 225 °C in rev-vdW-DF2. Only bare C atoms and chains become graphite, so any other fragments can jam the face, and delay that by over 100 K.", "rev-vdW-DF2": 323.0, "r²SCAN+rVV10": 323.0, "optB88-vdW": 323.0, "RPBE": 323.0}, {"member": "Mo(321)", "note": "Perhaps lower in rev-vdW-DF2, r²SCAN+rVV10, optB88-vdW and RPBE. In the model all sites are alike, and each fragment and top has the best place that was found, so on this face every site can act as the step's edge, and the terraces have no paths of their own. The precursor's carbon has no sink in the model's main runs, so any that stays shuts the face, and limits the growth by assumption. A lack of deposition by the precursor alone, or a window's upper end, is therefore no sign that it's stable. In the other limit, if its carbon can also become graphite with no barrier, which may be too easy, the precursor alone first goes on depositing at 300 °C in rev-vdW-DF2. Only bare C atoms and chains become graphite, so any other fragments can jam the face, and delay that by over 100 K. Near or below the simulated amounts of C*, DFT's layers rebuild the face or react, so their saturation is unsure, and a real face may go on reacting.", "rev-vdW-DF2": 323.0, "r²SCAN+rVV10": 323.0, "optB88-vdW": 323.0, "RPBE": 323.0}], "agreement": {"margin": 25.0, "all methods but RPBE": {"on_each_member's_sign": {"agree": 3, "disagree": 0}, "on_each_pair's_order": {"agree": 0, "disagree": 0, "too_close_to_tell": 3}}, "all methods": {"on_each_member's_sign": {"agree": 3, "disagree": 0}, "on_each_pair's_order": {"agree": 0, "disagree": 0, "too_close_to_tell": 3}}, "r²SCAN+rVV10 against rev-vdW-DF2": {"on_each_member's_sign": {"agree": 3, "disagree": 0}, "on_each_pair's_order": {"agree": 0, "disagree": 0, "too_close_to_tell": 3}, "mean_difference": 0.0, "mean_absolute_difference_as_percent_of_the_mean_size": 0.0, "mean_absolute_difference_in_changes_between_members_as_percent_of_their_mean_size": null}, "optB88-vdW against rev-vdW-DF2": {"on_each_member's_sign": {"agree": 3, "disagree": 0}, "on_each_pair's_order": {"agree": 0, "disagree": 0, "too_close_to_tell": 3}, "mean_difference": 0.0, "mean_absolute_difference_as_percent_of_the_mean_size": 0.0, "mean_absolute_difference_in_changes_between_members_as_percent_of_their_mean_size": null}, "RPBE against rev-vdW-DF2": {"on_each_member's_sign": {"agree": 3, "disagree": 0}, "on_each_pair's_order": {"agree": 0, "disagree": 0, "too_close_to_tell": 3}, "mean_difference": 0.0, "mean_absolute_difference_as_percent_of_the_mean_size": 0.0, "mean_absolute_difference_in_changes_between_members_as_percent_of_their_mean_size": null}}}, {"quantity": "the lowest temperature at which the precursor by itself goes on depositing if its carbon can also become graphite with no barrier, in K", "methods_and_checks": ["Our own mean-field simulations of thermal ALD on one face of the film, every 25 °C from 50 to 650 °C, with rate constants from plane-wave DFT: rev-vdW-DF2's structures and vibrations, and each functional's single points. Doses are 10 Pa of the precursor for 2 s and 100 Pa of each co-reactant for 10 s. optB88-vdW is close kin to rev-vdW-DF2, and RPBE has no dispersion, which can give a molecule a false barrier to landing. The model has only the film's own surface and buries free carbon only where a quantity says so, so it can miss the decomposition that ends a real window. It assumes that by-products never return, so that an uphill cycle can run, that a dose of Si or B limits itself, and that just one layer of a compound film can react in a cycle, and mixes freely. It also assumes that H and a co-reactant's own species don't crowd the precursor's, though in DFT's layers they do. Many windows rest on that, so a note gives rev-vdW-DF2's value with shared crowding where it differs. Each cycle has its own list of steps, whose choice can change a carbon-bearing precursor's growth hundreds of times, and decide whether there is any. A full layer can jam, since a step's products need their whole size in it, which can give a false lack of growth. Growth can be very sensitive to those sizes: making one residue 7% smaller cut one cycle's a hundredfold, and giving fragments that differ only in H their own sizes, in place of one, moved some onsets by over 200 K, in several functionals alike. Growth counts as the film's where it's near its composition, the precursor doesn't go on depositing with its residues, and no one foreign solid stays favoured, with over one atom a nm² of its foreign elements on the face, through all the doses (in unlimited growth, the precursor's) of the last cycle, or of most of the last ones where they swing. One usually is after some dose, so a real film may be impure. Growth doesn't count as self-limited where a longer dose of the precursor, or of a co-reactant with Al or Zn, was found to raise the deposit steeply, to several layers. All four functionals put every checked deposition from a halide, a carbonyl or RuO4 too far uphill, by about half of its enthalpy's mean size, so a lack of growth, or etching, may be false even where they agree. This model missed our pass mark against published processes (70% of each outcome right, and temperatures within 50 K, better than guessing their median and 75% in order). So did an earlier version, whose cases guided its changes. It ran at its own doses, on flat faces, and is fitted to no case, but wasn't built blind to any. Growth counted, self-limited or not, at any temperature that the paper tried, unless one foreign solid stayed favoured. The figures are rev-vdW-DF2's. Its new cases are too few for a pass. Of 6 processes that grew the metal, it grew it in 3, but all of those are just old cases with one more dose. In 6 that grew an oxide or a nitride, it grew no metal, but nothing else either. For 7 precursors, its temperatures of decomposition were a mean 219 K from the published ones (42% of the absolute temperature; +162 K with its sign), or 120 K (23%; +40 K) if their carbon can become graphite, against 85 K for guessing their median. Many of the published ones are only upper bounds, and one is disputed. On the old cases, which are no test of the changes, it grew the metal in 19 of the 24 that did (RPBE in 4, and rev-vdW-DF2 in 2 if every adsorbate crowds every other), and wrongly in 3 of the 11 that didn't. It was off by 78 K (16%; +58 K) in 18 lowest reported temperatures of growth, against 47 K for guessing, and by 267 K (50%; +255 K) in 8 of decomposition, or 126 K (24%; +37 K) with graphite, against 86 K. Temperatures outside 50 to 650 °C count as those ends, and without graphite 9 of the 15 precursors didn't decompose below 650 °C. Most of the processes that grew the metal burn the ligands of Ru, Rh or Ir, and none confirms the model's growth from a chloride, or of a silicide or an aluminide. The model also missed our pass mark on published processes for Co, Cu, Ni, Pt, W and four nitrides, with no silicide or aluminide among them. They were listed beforehand, but the model was then changed after runs on closely related cycles, and a few weren't calculated. In rev-vdW-DF2 it grew the metal in 13 of 15 that did (7 if every adsorbate crowds every other, and 4 in RPBE), though two of those were only a Cu precursor's own decomposition. The count stayed at 13 until more of nitrogen's steps were added, which made it 14, but that came after these results had been seen, so the gain is no test. It grew the metal in just 2 of 12 more that had been set aside as poorer tests. It grew a conducting nitride in 2 of 10 that did, and only from 450 °C. Of 28 that gave an oxide, another nitride or nothing, it wrongly grew the conductor in 11 (4 with that crowding), and nothing in 14. With O₂ or O₃ as the only co-reactant, all 12 processes of Co, Cu, Ni and W really gave oxides, but it gave the metal in 7. It was off by a mean 122 K (23% of the absolute temperature; +89 K with its sign) in 11 lowest reported temperatures of growth, most of all on the nitrides, against 79 K for guessing their median. In 11 temperatures of decomposition, many only bounds and none on Cu or Ni, it was off by 264 K (51%; +264 K), or 135 K (26%; +84 K) with graphite, against 66 K. Those figures count as 650 °C the 2 that didn't grow below that, and the 7 that didn't decompose (1 with graphite)."], "members": [{"member": "Mo(110)", "note": "No temperature can be given in RPBE. The precursor's carbon has no sink in the model's main runs, so any that stays shuts the face, and limits the growth by assumption. A lack of deposition by the precursor alone, or a window's upper end, is therefore no sign that it's stable. In the other limit, if its carbon can also become graphite with no barrier, which may be too easy, the precursor alone first goes on depositing at 525 °C in rev-vdW-DF2. Only bare C atoms and chains become graphite, so any other fragments can jam the face, and delay that by over 100 K. Near or below the simulated amounts of C*, DFT's layers rebuild the face or react, so their saturation is unsure, and a real face may go on reacting.", "rev-vdW-DF2": 798.0, "r²SCAN+rVV10": 848.0, "optB88-vdW": 798.0}, {"member": "Mo(111)", "note": "No temperature can be given in RPBE. Perhaps lower in optB88-vdW. With shared crowding, 323 K. The precursor's carbon has no sink in the model's main runs, so any that stays shuts the face, and limits the growth by assumption. A lack of deposition by the precursor alone, or a window's upper end, is therefore no sign that it's stable. In the other limit, if its carbon can also become graphite with no barrier, which may be too easy, the precursor alone first goes on depositing at 225 °C in rev-vdW-DF2. Only bare C atoms and chains become graphite, so any other fragments can jam the face, and delay that by over 100 K.", "rev-vdW-DF2": 498.0, "r²SCAN+rVV10": 523.0, "optB88-vdW": 323.0}, {"member": "Mo(321)", "note": "No temperature can be given in RPBE. With shared crowding, 323 K. In the model all sites are alike, and each fragment and top has the best place that was found, so on this face every site can act as the step's edge, and the terraces have no paths of their own. The precursor's carbon has no sink in the model's main runs, so any that stays shuts the face, and limits the growth by assumption. A lack of deposition by the precursor alone, or a window's upper end, is therefore no sign that it's stable. In the other limit, if its carbon can also become graphite with no barrier, which may be too easy, the precursor alone first goes on depositing at 300 °C in rev-vdW-DF2. Only bare C atoms and chains become graphite, so any other fragments can jam the face, and delay that by over 100 K. Near or below the simulated amounts of C*, DFT's layers rebuild the face or react, so their saturation is unsure, and a real face may go on reacting.", "rev-vdW-DF2": 573.0, "r²SCAN+rVV10": 573.0, "optB88-vdW": 573.0}], "agreement": {"margin": 25.0, "all methods": {"on_each_member's_sign": {"agree": 3, "disagree": 0}, "on_each_pair's_order": {"agree": 3, "disagree": 0}}, "r²SCAN+rVV10 against rev-vdW-DF2": {"on_each_member's_sign": {"agree": 3, "disagree": 0}, "on_each_pair's_order": {"agree": 3, "disagree": 0}, "mean_difference": 25.0, "mean_absolute_difference_as_percent_of_the_mean_size": 4.0, "mean_absolute_difference_in_changes_between_members_as_percent_of_their_mean_size": 16.7}, "optB88-vdW against rev-vdW-DF2": {"on_each_member's_sign": {"agree": 3, "disagree": 0}, "on_each_pair's_order": {"agree": 3, "disagree": 0}, "mean_difference": -58.3, "mean_absolute_difference_as_percent_of_the_mean_size": 9.4, "mean_absolute_difference_in_changes_between_members_as_percent_of_their_mean_size": 58.3}}}, {"quantity": "the width of the film's window of self-limited growth up to 400 °C, in K (25 for each temperature in it)", "methods_and_checks": ["Our own mean-field simulations of thermal ALD on one face of the film, every 25 °C from 50 to 650 °C, with rate constants from plane-wave DFT: rev-vdW-DF2's structures and vibrations, and each functional's single points. Doses are 10 Pa of the precursor for 2 s and 100 Pa of each co-reactant for 10 s. optB88-vdW is close kin to rev-vdW-DF2, and RPBE has no dispersion, which can give a molecule a false barrier to landing. The model has only the film's own surface and buries free carbon only where a quantity says so, so it can miss the decomposition that ends a real window. It assumes that by-products never return, so that an uphill cycle can run, that a dose of Si or B limits itself, and that just one layer of a compound film can react in a cycle, and mixes freely. It also assumes that H and a co-reactant's own species don't crowd the precursor's, though in DFT's layers they do. Many windows rest on that, so a note gives rev-vdW-DF2's value with shared crowding where it differs. Each cycle has its own list of steps, whose choice can change a carbon-bearing precursor's growth hundreds of times, and decide whether there is any. A full layer can jam, since a step's products need their whole size in it, which can give a false lack of growth. Growth can be very sensitive to those sizes: making one residue 7% smaller cut one cycle's a hundredfold, and giving fragments that differ only in H their own sizes, in place of one, moved some onsets by over 200 K, in several functionals alike. Growth counts as the film's where it's near its composition, the precursor doesn't go on depositing with its residues, and no one foreign solid stays favoured, with over one atom a nm² of its foreign elements on the face, through all the doses (in unlimited growth, the precursor's) of the last cycle, or of most of the last ones where they swing. One usually is after some dose, so a real film may be impure. Growth doesn't count as self-limited where a longer dose of the precursor, or of a co-reactant with Al or Zn, was found to raise the deposit steeply, to several layers. All four functionals put every checked deposition from a halide, a carbonyl or RuO4 too far uphill, by about half of its enthalpy's mean size, so a lack of growth, or etching, may be false even where they agree. This model missed our pass mark against published processes (70% of each outcome right, and temperatures within 50 K, better than guessing their median and 75% in order). So did an earlier version, whose cases guided its changes. It ran at its own doses, on flat faces, and is fitted to no case, but wasn't built blind to any. Growth counted, self-limited or not, at any temperature that the paper tried, unless one foreign solid stayed favoured. The figures are rev-vdW-DF2's. Its new cases are too few for a pass. Of 6 processes that grew the metal, it grew it in 3, but all of those are just old cases with one more dose. In 6 that grew an oxide or a nitride, it grew no metal, but nothing else either. For 7 precursors, its temperatures of decomposition were a mean 219 K from the published ones (42% of the absolute temperature; +162 K with its sign), or 120 K (23%; +40 K) if their carbon can become graphite, against 85 K for guessing their median. Many of the published ones are only upper bounds, and one is disputed. On the old cases, which are no test of the changes, it grew the metal in 19 of the 24 that did (RPBE in 4, and rev-vdW-DF2 in 2 if every adsorbate crowds every other), and wrongly in 3 of the 11 that didn't. It was off by 78 K (16%; +58 K) in 18 lowest reported temperatures of growth, against 47 K for guessing, and by 267 K (50%; +255 K) in 8 of decomposition, or 126 K (24%; +37 K) with graphite, against 86 K. Temperatures outside 50 to 650 °C count as those ends, and without graphite 9 of the 15 precursors didn't decompose below 650 °C. Most of the processes that grew the metal burn the ligands of Ru, Rh or Ir, and none confirms the model's growth from a chloride, or of a silicide or an aluminide. The model also missed our pass mark on published processes for Co, Cu, Ni, Pt, W and four nitrides, with no silicide or aluminide among them. They were listed beforehand, but the model was then changed after runs on closely related cycles, and a few weren't calculated. In rev-vdW-DF2 it grew the metal in 13 of 15 that did (7 if every adsorbate crowds every other, and 4 in RPBE), though two of those were only a Cu precursor's own decomposition. The count stayed at 13 until more of nitrogen's steps were added, which made it 14, but that came after these results had been seen, so the gain is no test. It grew the metal in just 2 of 12 more that had been set aside as poorer tests. It grew a conducting nitride in 2 of 10 that did, and only from 450 °C. Of 28 that gave an oxide, another nitride or nothing, it wrongly grew the conductor in 11 (4 with that crowding), and nothing in 14. With O₂ or O₃ as the only co-reactant, all 12 processes of Co, Cu, Ni and W really gave oxides, but it gave the metal in 7. It was off by a mean 122 K (23% of the absolute temperature; +89 K with its sign) in 11 lowest reported temperatures of growth, most of all on the nitrides, against 79 K for guessing their median. In 11 temperatures of decomposition, many only bounds and none on Cu or Ni, it was off by 264 K (51%; +264 K), or 135 K (26%; +84 K) with graphite, against 66 K. Those figures count as 650 °C the 2 that didn't grow below that, and the 7 that didn't decompose (1 with graphite)."], "members": [{"member": "Mo(110)", "note": "The precursor's carbon has no sink in the model's main runs, so any that stays shuts the face, and limits the growth by assumption. A lack of deposition by the precursor alone, or a window's upper end, is therefore no sign that it's stable. In the other limit, if its carbon can also become graphite with no barrier, which may be too easy, the precursor alone first goes on depositing at 525 °C in rev-vdW-DF2. Only bare C atoms and chains become graphite, so any other fragments can jam the face, and delay that by over 100 K. Near or below the simulated amounts of C*, DFT's layers rebuild the face or react, so their saturation is unsure, and a real face may go on reacting.", "rev-vdW-DF2": 0.0, "r²SCAN+rVV10": 0.0, "optB88-vdW": 0.0, "RPBE": 0.0}, {"member": "Mo(111)", "note": "The precursor's carbon has no sink in the model's main runs, so any that stays shuts the face, and limits the growth by assumption. A lack of deposition by the precursor alone, or a window's upper end, is therefore no sign that it's stable. In the other limit, if its carbon can also become graphite with no barrier, which may be too easy, the precursor alone first goes on depositing at 225 °C in rev-vdW-DF2. Only bare C atoms and chains become graphite, so any other fragments can jam the face, and delay that by over 100 K.", "rev-vdW-DF2": 0.0, "r²SCAN+rVV10": 0.0, "optB88-vdW": 0.0, "RPBE": 0.0}, {"member": "Mo(321)", "note": "In the model all sites are alike, and each fragment and top has the best place that was found, so on this face every site can act as the step's edge, and the terraces have no paths of their own. The precursor's carbon has no sink in the model's main runs, so any that stays shuts the face, and limits the growth by assumption. A lack of deposition by the precursor alone, or a window's upper end, is therefore no sign that it's stable. In the other limit, if its carbon can also become graphite with no barrier, which may be too easy, the precursor alone first goes on depositing at 300 °C in rev-vdW-DF2. Only bare C atoms and chains become graphite, so any other fragments can jam the face, and delay that by over 100 K. Near or below the simulated amounts of C*, DFT's layers rebuild the face or react, so their saturation is unsure, and a real face may go on reacting.", "rev-vdW-DF2": 0.0, "r²SCAN+rVV10": 0.0, "optB88-vdW": 0.0, "RPBE": 0.0}], "agreement": {"margin": 25.0, "all methods but RPBE": {"on_each_member's_sign": {"agree": 0, "disagree": 0, "too_close_to_tell": 3}, "on_each_pair's_order": {"agree": 0, "disagree": 0, "too_close_to_tell": 3}}, "all methods": {"on_each_member's_sign": {"agree": 0, "disagree": 0, "too_close_to_tell": 3}, "on_each_pair's_order": {"agree": 0, "disagree": 0, "too_close_to_tell": 3}}, "r²SCAN+rVV10 against rev-vdW-DF2": {"on_each_member's_sign": {"agree": 0, "disagree": 0, "too_close_to_tell": 3}, "on_each_pair's_order": {"agree": 0, "disagree": 0, "too_close_to_tell": 3}, "mean_difference": 0.0, "mean_absolute_difference_as_percent_of_the_mean_size": null, "mean_absolute_difference_in_changes_between_members_as_percent_of_their_mean_size": null}, "optB88-vdW against rev-vdW-DF2": {"on_each_member's_sign": {"agree": 0, "disagree": 0, "too_close_to_tell": 3}, "on_each_pair's_order": {"agree": 0, "disagree": 0, "too_close_to_tell": 3}, "mean_difference": 0.0, "mean_absolute_difference_as_percent_of_the_mean_size": null, "mean_absolute_difference_in_changes_between_members_as_percent_of_their_mean_size": null}, "RPBE against rev-vdW-DF2": {"on_each_member's_sign": {"agree": 0, "disagree": 0, "too_close_to_tell": 3}, "on_each_pair's_order": {"agree": 0, "disagree": 0, "too_close_to_tell": 3}, "mean_difference": 0.0, "mean_absolute_difference_as_percent_of_the_mean_size": null, "mean_absolute_difference_in_changes_between_members_as_percent_of_their_mean_size": null}}}]}